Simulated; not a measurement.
{"series": "Wet etching by H₂O₂ with F⁻, as an oxidant, with 3 further water molecules: MH₃–M′H₃", "what_changes": "the elements M and M′", "about": "These values are gathered from the members' own records, and the series may have further members that aren't given here. A pair of members is compared in the methods that have both. The methods disagree on it if two put it in opposite orders, each by more than any stated margin, and it's otherwise too close to tell if one is within that margin. Signs are counted likewise. A percentage is null where the mean size is within the margin. Agreement between methods doesn't show that they're right.", "quantities": [{"quantity": "the free-energy barrier at 25 °C, in kJ/mol, as the largest rise from the separate reactants, their complex or an intermediate", "methods_and_checks": ["Each cluster is a free molecule, whose name gives the bond that breaks after a dash, or as atoms 1 and 2 of its SMILES, and one step's rate isn't a film's etch rate. The functionals' values are def2-TZVPD single points by PySCF 2.15.1, in SMD water unless another continuum is named, on B3LYP-D4's structures, which a learned potential proposed, and with B3LYP-D4's vibrations. Any CCSD(T) is Psi4 1.11's DLPNO, with MP2's correction to the basis limit and ωB97M-V's solvation. The separate reactants are the cluster alone, and the etchant with its waters, each at 1 mol/L but for water, which is pure. Every method's barrier is along the path whose top is the lowest found by ωB97M-V, though it may start from a minimum beside that path, and every method's highest free energy is on that same path, which needn't be the lowest by the other methods. These calculations missed their check against measurements. ωB97M-V's barriers are 13 kJ/mol (17%) off on average for molecules in water, and order 49 of 53 clearly different pairs rightly, but its differences are about as far off as the measured ones are large. Against films' etch rates it's 27 kJ/mol (30%) off for Si, Ge and their compounds, and 44 (54%) too low for metals' oxides. It orders only 24 of 35 clear pairs of films rightly, and wrongly makes nitride faster than silica in dilute HF, and Ge slower than Si in H₂O₂.", "In our oxidations by peroxides, ωB97M-V is on average 14 kJ/mol (about 12% of the barrier) above CCSD(T) at 100 highest saddles whose O–O is over 1.7 Å, by up to 49, but on average level with it at 292 shorter ones. So a barrier with a long O–O is probably too high, and its choice between two mechanisms with unlike O–O lengths is unreliable.", "The products' complex is the lowest oxidised form that was found, which may lie further steps beyond the last saddle.", "The etchant's parts start together, and the cost of bringing them together from a dilute bath is left out."], "members": [{"member": "SiH₃–SiH₃", "note": "Oxidation in several steps. Its zero leaves out the coming together of F⁻ and H₂O₂ from a dilute bath, whose free energy is −6 kJ/mol by ωB97M-V at 1 mol/L, from three waters round each.", "ωB97M-V": 118.3, "PBE0-D3(BJ)": 104.9, "r²SCAN-D4": 73.4, "LC-ωPBE-D3(BJ)": 144.7, "CCSD(T)": 117.4, "ωB97M-V in C-PCM": 107.2}, {"member": "SiH₃–GeH₃", "note": "Oxidation in several steps. Its zero leaves out the coming together of F⁻ and H₂O₂ from a dilute bath, whose free energy is −6 kJ/mol by ωB97M-V at 1 mol/L, from three waters round each.", "ωB97M-V": 119.9, "PBE0-D3(BJ)": 105.8, "r²SCAN-D4": 76.8, "LC-ωPBE-D3(BJ)": 146.2, "ωB97M-V in C-PCM": 105.5}, {"member": "GeH₃–SiH₃", "note": "Oxidation in several steps. Its zero leaves out the coming together of F⁻ and H₂O₂ from a dilute bath, whose free energy is −6 kJ/mol by ωB97M-V at 1 mol/L, from three waters round each.", "ωB97M-V": 113.4, "PBE0-D3(BJ)": 110.4, "r²SCAN-D4": 77.3, "LC-ωPBE-D3(BJ)": 155.6, "ωB97M-V in C-PCM": 100.3}, {"member": "GeH₃–GeH₃", "note": "Oxidation in one step. Its zero leaves out the coming together of F⁻ and H₂O₂ from a dilute bath, whose free energy is −6 kJ/mol by ωB97M-V at 1 mol/L, from three waters round each.", "ωB97M-V": 181.4, "PBE0-D3(BJ)": 167.4, "r²SCAN-D4": 137.6, "LC-ωPBE-D3(BJ)": 208.1, "ωB97M-V in C-PCM": 169.0}], "agreement": {"margin": 4.0, "all methods": {"on_each_member's_sign": {"agree": 4, "disagree": 0}, "on_each_pair's_order": {"agree": 3, "disagree": 2, "too_close_to_tell": 1}}, "PBE0-D3(BJ) against ωB97M-V": {"on_each_member's_sign": {"agree": 4, "disagree": 0}, "on_each_pair's_order": {"agree": 3, "disagree": 2, "too_close_to_tell": 1}, "mean_difference": -11.1, "mean_absolute_difference_as_percent_of_the_mean_size": 8.3, "mean_absolute_difference_in_changes_between_members_as_percent_of_their_mean_size": 16.5}, "r²SCAN-D4 against ωB97M-V": {"on_each_member's_sign": {"agree": 4, "disagree": 0}, "on_each_pair's_order": {"agree": 3, "disagree": 0, "too_close_to_tell": 3}, "mean_difference": -42.0, "mean_absolute_difference_as_percent_of_the_mean_size": 31.5, "mean_absolute_difference_in_changes_between_members_as_percent_of_their_mean_size": 13.2}, "LC-ωPBE-D3(BJ) against ωB97M-V": {"on_each_member's_sign": {"agree": 4, "disagree": 0}, "on_each_pair's_order": {"agree": 3, "disagree": 2, "too_close_to_tell": 1}, "mean_difference": 30.4, "mean_absolute_difference_as_percent_of_the_mean_size": 22.8, "mean_absolute_difference_in_changes_between_members_as_percent_of_their_mean_size": 23.3}, "ωB97M-V in C-PCM against ωB97M-V": {"on_each_member's_sign": {"agree": 4, "disagree": 0}, "on_each_pair's_order": {"agree": 5, "disagree": 0, "too_close_to_tell": 1}, "mean_difference": -12.8, "mean_absolute_difference_as_percent_of_the_mean_size": 9.6, "mean_absolute_difference_in_changes_between_members_as_percent_of_their_mean_size": 5.2}}}, {"quantity": "the path's highest free energy above the separate reactants at 25 °C, in kJ/mol", "methods_and_checks": ["Each cluster is a free molecule, whose name gives the bond that breaks after a dash, or as atoms 1 and 2 of its SMILES, and one step's rate isn't a film's etch rate. The functionals' values are def2-TZVPD single points by PySCF 2.15.1, in SMD water unless another continuum is named, on B3LYP-D4's structures, which a learned potential proposed, and with B3LYP-D4's vibrations. Any CCSD(T) is Psi4 1.11's DLPNO, with MP2's correction to the basis limit and ωB97M-V's solvation. The separate reactants are the cluster alone, and the etchant with its waters, each at 1 mol/L but for water, which is pure. Every method's barrier is along the path whose top is the lowest found by ωB97M-V, though it may start from a minimum beside that path, and every method's highest free energy is on that same path, which needn't be the lowest by the other methods. These calculations missed their check against measurements. ωB97M-V's barriers are 13 kJ/mol (17%) off on average for molecules in water, and order 49 of 53 clearly different pairs rightly, but its differences are about as far off as the measured ones are large. Against films' etch rates it's 27 kJ/mol (30%) off for Si, Ge and their compounds, and 44 (54%) too low for metals' oxides. It orders only 24 of 35 clear pairs of films rightly, and wrongly makes nitride faster than silica in dilute HF, and Ge slower than Si in H₂O₂.", "In our oxidations by peroxides, ωB97M-V is on average 14 kJ/mol (about 12% of the barrier) above CCSD(T) at 100 highest saddles whose O–O is over 1.7 Å, by up to 49, but on average level with it at 292 shorter ones. So a barrier with a long O–O is probably too high, and its choice between two mechanisms with unlike O–O lengths is unreliable.", "The products' complex is the lowest oxidised form that was found, which may lie further steps beyond the last saddle.", "The etchant's parts start together, and the cost of bringing them together from a dilute bath is left out."], "members": [{"member": "SiH₃–SiH₃", "ωB97M-V": 118.3, "PBE0-D3(BJ)": 104.9, "r²SCAN-D4": 73.4, "LC-ωPBE-D3(BJ)": 144.7, "CCSD(T)": 117.4, "ωB97M-V in C-PCM": 107.2}, {"member": "SiH₃–GeH₃", "ωB97M-V": 119.9, "PBE0-D3(BJ)": 105.8, "r²SCAN-D4": 76.8, "LC-ωPBE-D3(BJ)": 146.2, "ωB97M-V in C-PCM": 105.5}, {"member": "GeH₃–SiH₃", "ωB97M-V": 113.4, "PBE0-D3(BJ)": 110.4, "r²SCAN-D4": 77.3, "LC-ωPBE-D3(BJ)": 155.6, "ωB97M-V in C-PCM": 100.3}, {"member": "GeH₃–GeH₃", "ωB97M-V": 181.4, "PBE0-D3(BJ)": 167.4, "r²SCAN-D4": 137.6, "LC-ωPBE-D3(BJ)": 208.1, "ωB97M-V in C-PCM": 169.0}], "agreement": {"margin": 4.0, "all methods": {"on_each_member's_sign": {"agree": 4, "disagree": 0}, "on_each_pair's_order": {"agree": 3, "disagree": 2, "too_close_to_tell": 1}}, "PBE0-D3(BJ) against ωB97M-V": {"on_each_member's_sign": {"agree": 4, "disagree": 0}, "on_each_pair's_order": {"agree": 3, "disagree": 2, "too_close_to_tell": 1}, "mean_difference": -11.1, "mean_absolute_difference_as_percent_of_the_mean_size": 8.3, "mean_absolute_difference_in_changes_between_members_as_percent_of_their_mean_size": 16.5}, "r²SCAN-D4 against ωB97M-V": {"on_each_member's_sign": {"agree": 4, "disagree": 0}, "on_each_pair's_order": {"agree": 3, "disagree": 0, "too_close_to_tell": 3}, "mean_difference": -42.0, "mean_absolute_difference_as_percent_of_the_mean_size": 31.5, "mean_absolute_difference_in_changes_between_members_as_percent_of_their_mean_size": 13.2}, "LC-ωPBE-D3(BJ) against ωB97M-V": {"on_each_member's_sign": {"agree": 4, "disagree": 0}, "on_each_pair's_order": {"agree": 3, "disagree": 2, "too_close_to_tell": 1}, "mean_difference": 30.4, "mean_absolute_difference_as_percent_of_the_mean_size": 22.8, "mean_absolute_difference_in_changes_between_members_as_percent_of_their_mean_size": 23.3}, "ωB97M-V in C-PCM against ωB97M-V": {"on_each_member's_sign": {"agree": 4, "disagree": 0}, "on_each_pair's_order": {"agree": 5, "disagree": 0, "too_close_to_tell": 1}, "mean_difference": -12.8, "mean_absolute_difference_as_percent_of_the_mean_size": 9.6, "mean_absolute_difference_in_changes_between_members_as_percent_of_their_mean_size": 5.2}}}]}